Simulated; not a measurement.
{"material": "R3m InSe(0001) on P6₃/mmc Sc₂O₂S(0001)", "family": "junctions of semiconductors and insulators", "design": {"substrate": "Sc2O2S", "film": "InSe R3m", "fit": 1}, "method": "One abrupt interface between two stoichiometric slabs in vacuum, at 0 K, with the film strained to the substrate. Indices are on the axes of each space group's standard setting. Each crystal was relaxed beforehand in r²SCAN+rVV10 in VASP. The learned potential PET-MAD ranked its faces and endings, and with D3 chose the arrangement, and but for magnetic metals and some other magnets set the film's thinning and inner displacements and each slab's far face, which DFT holds as they are. r²SCAN+rVV10 in our DFT code (PAW, 480 eV, dipole correction) relaxed up to 6 Å on each side of the interface, and the same atoms of each slab alone, for up to three pairs of endings. The values are those of the pair with the highest work of separation less the cost of its two cuts, which is the potential's less what the bare slabs gain in DFT. Band edges are those of the unstrained bulk crystals in HSE06, plus any spin–orbit shift from r²SCAN in VASP, lined up by the atoms' potentials in each slab's middle, and followed to the interface along any field there.", "check_against_measurements": {"summary": "The valence offsets were compared with published measurements on 103 pairs, whatever face was measured, and the conduction offsets on 40, many of them derived from measured gaps. They were 0.91 and 0.93 eV off (root mean square). Half of the valence offsets were within 0.38 eV, but 19 missed by over 1 eV, and the worst by 3.9 eV. Sorted afterwards, those with a face that is said to be made neutral by a partly filled plane, or with a warning of a field, did no better than predicting no change, and those with a gap of over 6 eV were about 1.2 eV off. The work and the dipole are unchecked. About a fifth of the library was added after this comparison: most of its magnets, ordered alloys and semimetals, every crystal of over 24 atoms, and those with Pr, Nd or a noble gas.", "properties": {"valence offset": {"bar": "missed, with a mean error in a change of 0.92 eV, against a bar of 0.35 and 1.76 for predicting no change", "least_change_taken_as_resolved": "0.95 eV"}, "conduction offset": {"bar": "missed, with a mean error in a change of 0.70 eV, against a bar of 0.35 and 1.42 for predicting no change", "least_change_taken_as_resolved": "0.95 eV"}}}, "known_limit": "Our DFT code often warns that a k-mesh, which is shifted off Γ, lacks the crystal's symmetry. For 107 bulk crystals with that warning, the HSE06 gaps were within 0.1 eV of VASP's. Its effect on the slabs is untested.", "warnings": ["Nothing tests how far the two crystals would react in time, or whether this interface could be grown. Other faces, endings or oxygen contents can give very different values."], "substrate": {"formula": "Sc2O2S", "space_group": "P6_3/mmc", "lattice_lengths_A": [3.527, 3.527, 12.538], "face": "(0001)", "cells_in_the_ending": 1, "outer_planes_before_relaxing": "O, Sc at 0.5 Å, S at 2.3 Å", "on_the_relaxed_bare_face": "each element's outermost atom lies at a depth of 0.0 Å for O, 0.6 Å for Sc and 2.4 Å for S", "hse06_gap_eV": 3.24, "r2scan_rvv10_gap_without_spin_orbit_coupling_eV": 2.39, "spin_orbit_coupling_included": false, "bare_ionisation_energy_eV": 6.01, "bare_electron_affinity_eV": 2.77}, "film": {"formula": "InSe", "space_group": "R3m", "lattice_lengths_A": [4.022, 4.022, 25.297], "face": "(0001)", "cells_in_the_ending": 1, "outer_planes_before_relaxing": "Se, In at 1.3 Å", "on_the_relaxed_bare_face": "each element's outermost atom lies at a depth of 0.0 Å for Se and 1.2 Å for In", "note": "The lattice lengths are the unstrained crystal's, and the bare levels the strained film's.", "hse06_gap_eV": 1.12, "r2scan_rvv10_gap_without_spin_orbit_coupling_eV": 0.8, "spin_orbit_coupling_included": true, "bare_ionisation_energy_eV": 5.7, "bare_electron_affinity_eV": 4.57}, "fit": "3 cells of InSe(0001) on 4 of Sc₂O₂S(0001), with [1-100] along [11-20], in 43.1 Å² and 96 atoms; the film is strained by +1.3% and +1.3% in the plane and −0.8% along its normal", "values": {"valence_offset_eV": 0.22, "conduction_offset_eV": -1.89, "work_of_separation_J_per_m2": 0.26, "shortest_distance_across_A": 3.22, "interface_dipole_eV": -0.09, "alignment": "straddling (type I), with the lower conduction edge in InSe and the higher valence edge in InSe"}, "standard_errors": {}, "definitions": {"valence_offset_eV": "The film's valence edge less the substrate's.", "conduction_offset_eV": "The film's conduction edge less the substrate's.", "work_of_separation_J_per_m2": "The energy to part the interface into two relaxed slabs, with the film still strained.", "shortest_distance_across_A": "The shortest distance between an atom of the substrate and one of the film.", "interface_dipole_eV": "How far joining raises the film's levels against the substrate's, from where a common vacuum level puts them."}, "search": ["the learned potential PET-MAD, with D3's dispersion, relaxed 32 placings, and has a work of separation of 0.32 J/m² for this one", "Sc₂O₂S ends, before relaxing and in one cell of its face, in O, Sc at 0.5 Å, S at 2.3 Å", "InSe ends, before relaxing and in one cell of its face, in Se, In at 1.3 Å"], "other_endings": [], "bonding": "shortest distance across 3.22 Å (Se–O, the film's atom first); contacts within 1.17 times their covalent radii and 0.7 Å of both atoms' shortest: none", "structure": {"cell_A": [[7.055, 0.0, 0.0], [-3.527, 6.11, 0.0], [0.0, 0.0, 56.0]], "symbols": "O Sc S Sc O O Sc S Sc O O Sc S Sc O O Sc S Sc O O Sc S Sc O O Sc S Sc O O Sc S Sc O O Sc S Sc O O Sc S Sc O O Sc S Sc O O Sc S Sc O O Sc S Sc O Se In In Se Se In In Se Se In In Se Se In In Se Se In In Se Se In In Se Se In In Se Se In In Se Se In In Se", "substrate_atoms": 60, "positions_from_the_learned_potential_A": [[-0.0, 2.04, 6.89], [1.76, 1.02, 7.47], [3.52, 6.11, 9.25], [1.76, 1.02, 11.04], [-0.0, 2.04, 11.55], [1.76, 1.02, 13.18], [-0.0, 2.04, 13.71], [0.0, 0.0, 15.5], [-0.0, 2.04, 17.29], [1.76, 1.02, 17.82], [0.0, 2.04, 19.45], [1.76, 1.02, 19.96], [3.52, 6.11, 21.75], [1.76, 1.02, 23.52], [-0.01, 2.02, 24.1], [-1.77, 5.09, 6.89], [-0.0, 4.07, 7.47], [5.29, 3.05, 9.25], [-0.0, 4.07, 11.04], [-1.77, 5.09, 11.55], [-0.0, 4.07, 13.18], [-1.76, 5.09, 13.71], [-1.76, 3.05, 15.5], [-1.76, 5.09, 17.29], [-0.0, 4.07, 17.82], [-1.76, 5.09, 19.44], [-0.0, 4.07, 19.96], [5.29, 3.05, 21.75], [0.01, 4.07, 23.54], [-1.74, 5.08, 24.08], [3.52, 2.04, 6.89], [5.29, 1.02, 7.47], [-0.0, 6.11, 9.25], [5.29, 1.02, 11.04], [3.52, 2.04, 11.55], [5.29, 1.02, 13.18], [3.53, 2.04, 13.71], [3.53, 0.0, 15.5], [3.53, 2.04, 17.29], [5.29, 1.02, 17.82], [3.53, 2.04, 19.44], [5.29, 1.02, 19.96], [0.0, 6.11, 21.75], [5.28, 1.02, 23.54], [3.5, 2.06, 24.08], [1.76, 5.09, 6.89], [3.52, 4.07, 7.47], [1.76, 3.05, 9.25], [3.52, 4.07, 11.04], [1.76, 5.09, 11.55], [3.53, 4.07, 13.18], [1.76, 5.09, 13.71], [1.76, 3.05, 15.5], [1.76, 5.09, 17.29], [3.53, 4.07, 17.82], [1.76, 5.09, 19.45], [3.53, 4.07, 19.96], [1.76, 3.06, 21.75], [3.53, 4.08, 23.52], [1.77, 5.1, 24.1], [-0.29, 5.52, 49.11], [2.06, 5.51, 47.87], [2.06, 5.52, 45.07], [3.23, 3.48, 43.83], [2.05, 5.52, 40.74], [4.41, 1.44, 39.5], [4.41, 1.45, 36.71], [2.06, 5.52, 35.47], [4.41, 1.44, 32.38], [-0.3, 1.44, 31.15], [3.22, 3.47, 28.33], [4.43, 1.42, 27.11], [-0.29, 1.44, 49.11], [2.06, 1.44, 47.87], [2.06, 1.45, 45.07], [-0.3, 5.52, 43.83], [2.05, 1.44, 40.74], [0.88, 3.48, 39.5], [0.88, 3.48, 36.71], [2.06, 1.45, 35.47], [0.88, 3.48, 32.38], [3.23, 3.48, 31.13], [-0.29, 5.5, 28.34], [0.87, 3.47, 27.08], [3.24, 3.48, 49.11], [-1.47, 3.48, 47.87], [-1.47, 3.48, 45.07], [-0.3, 1.45, 43.83], [-1.47, 3.48, 40.74], [-2.65, 5.51, 39.5], [-2.65, 5.52, 36.71], [-1.47, 3.48, 35.47], [-2.65, 5.52, 32.38], [-0.3, 5.51, 31.14], [-0.29, 1.44, 28.36], [-2.66, 5.52, 27.12]], "relaxed_positions_A": [[-0.0, 2.04, 6.89], [1.76, 1.02, 7.47], [3.52, 6.11, 9.25], [1.76, 1.02, 11.04], [-0.0, 2.04, 11.55], [1.76, 1.02, 13.18], [0.0, 2.04, 13.71], [0.0, 0.0, 15.5], [0.0, 2.04, 17.29], [1.76, 1.02, 17.82], [0.0, 2.04, 19.44], [1.76, 1.02, 19.96], [3.52, 6.11, 21.75], [1.76, 1.02, 23.52], [-0.01, 2.02, 24.1], [-1.77, 5.09, 6.89], [-0.0, 4.07, 7.47], [5.29, 3.05, 9.25], [-0.0, 4.07, 11.04], [-1.77, 5.09, 11.55], [0.0, 4.07, 13.18], [-1.76, 5.09, 13.71], [-1.76, 3.05, 15.5], [-1.76, 5.09, 17.29], [0.0, 4.07, 17.82], [-1.76, 5.09, 19.44], [-0.0, 4.07, 19.96], [5.29, 3.05, 21.75], [0.01, 4.07, 23.54], [-1.74, 5.08, 24.08], [3.52, 2.04, 6.89], [5.29, 1.02, 7.47], [-0.0, 6.11, 9.25], [5.29, 1.02, 11.04], [3.52, 2.04, 11.55], [5.29, 1.02, 13.18], [3.53, 2.04, 13.71], [3.53, 0.0, 15.5], [3.53, 2.04, 17.29], [5.29, 1.02, 17.82], [3.53, 2.04, 19.44], [5.29, 1.02, 19.96], [0.0, 6.11, 21.75], [5.29, 1.02, 23.55], [3.5, 2.05, 24.08], [1.76, 5.09, 6.89], [3.52, 4.07, 7.47], [1.76, 3.05, 9.25], [3.52, 4.07, 11.04], [1.76, 5.09, 11.55], [3.53, 4.07, 13.18], [1.76, 5.09, 13.71], [1.76, 3.05, 15.5], [1.76, 5.09, 17.29], [3.53, 4.07, 17.82], [1.76, 5.09, 19.44], [3.53, 4.07, 19.96], [1.76, 3.06, 21.75], [3.53, 4.08, 23.52], [1.77, 5.1, 24.1], [-0.29, 5.51, 49.11], [2.06, 5.51, 47.87], [2.06, 5.52, 45.07], [3.23, 3.48, 43.83], [2.06, 5.51, 40.74], [4.41, 1.44, 39.5], [4.41, 1.44, 36.71], [2.06, 5.52, 35.47], [4.41, 1.44, 32.38], [-0.29, 1.44, 31.15], [3.23, 3.47, 28.34], [4.43, 1.43, 27.12], [-0.29, 1.44, 49.11], [2.06, 1.44, 47.87], [2.06, 1.44, 45.07], [-0.29, 5.52, 43.83], [2.06, 1.44, 40.74], [0.88, 3.47, 39.5], [0.88, 3.48, 36.71], [2.06, 1.44, 35.47], [0.88, 3.48, 32.38], [3.23, 3.47, 31.14], [-0.29, 5.5, 28.35], [0.87, 3.47, 27.1], [3.24, 3.48, 49.11], [-1.47, 3.47, 47.87], [-1.47, 3.48, 45.07], [-0.29, 1.44, 43.83], [-1.47, 3.48, 40.74], [-2.65, 5.51, 39.5], [-2.65, 5.52, 36.71], [-1.47, 3.48, 35.47], [-2.65, 5.51, 32.38], [-0.3, 5.51, 31.14], [-0.29, 1.44, 28.37], [-2.66, 5.52, 27.13]], "largest_force_eV_per_A": 0.032}, "run_times": ["structure search with the learned potential PET-MAD and D3 (96 atoms): 129 s on 16 vCPUs (AMD EPYC).", "r²SCAN+rVV10 potentials and edges of a bulk crystal in our DFT code, 2 runs (4 to 10 atoms): 7 to 8 s each on 16 vCPUs (Intel Xeon).", "HSE06 band edges of a bulk crystal in our DFT code, 2 runs (4 to 10 atoms): 10 to 13 s each on 16 vCPUs (AMD EPYC).", "r²SCAN+rVV10 relaxation of a slab in our DFT code, 3 runs (36 to 96 atoms): 29 to 216 s each on 16 vCPUs (AMD EPYC, Intel Xeon).", "r²SCAN+rVV10 single point of a slab in our DFT code, 3 runs (36 to 96 atoms): 16 to 98 s each on 16 vCPUs (AMD EPYC)."]}